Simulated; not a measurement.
{"material": "P4₂/nmc ZrO₂(001) on P4/nmm BaHI(001)", "family": "junctions of semiconductors and insulators", "design": {"substrate": "BaHI", "film": "ZrO2 P4_2/nmc", "fit": 1}, "method": "One abrupt interface between two stoichiometric slabs in vacuum, at 0 K, with the film strained to the substrate. Indices are on the axes of each space group's standard setting. Each crystal was relaxed beforehand in r²SCAN+rVV10 in VASP. The learned potential PET-MAD ranked its faces and endings, and with D3 chose the arrangement, and but for magnetic metals and some other magnets set the film's thinning and inner displacements and each slab's far face, which DFT holds as they are. r²SCAN+rVV10 in our DFT code (PAW, 480 eV, dipole correction) relaxed up to 6 Å on each side of the interface, and the same atoms of each slab alone, for up to three pairs of endings. The values are those of the pair with the highest work of separation less the cost of its two cuts, which is the potential's less what the bare slabs gain in DFT. Band edges are those of the unstrained bulk crystals in HSE06, plus any spin–orbit shift from r²SCAN in VASP, lined up by the atoms' potentials in each slab's middle, and followed to the interface along any field there.", "check_against_measurements": {"summary": "The valence offsets were compared with published measurements on 103 pairs, whatever face was measured, and the conduction offsets on 40, many of them derived from measured gaps. They were 0.91 and 0.93 eV off (root mean square). Half of the valence offsets were within 0.38 eV, but 19 missed by over 1 eV, and the worst by 3.9 eV. Sorted afterwards, those with a face that is said to be made neutral by a partly filled plane, or with a warning of a field, did no better than predicting no change, and those with a gap of over 6 eV were about 1.2 eV off. The work and the dipole are unchecked. About a fifth of the library was added after this comparison: most of its magnets, ordered alloys and semimetals, every crystal of over 24 atoms, and those with Pr, Nd or a noble gas.", "properties": {"valence offset": {"bar": "missed, with a mean error in a change of 0.92 eV, against a bar of 0.35 and 1.76 for predicting no change", "least_change_taken_as_resolved": "0.95 eV"}, "conduction offset": {"bar": "missed, with a mean error in a change of 0.70 eV, against a bar of 0.35 and 1.42 for predicting no change", "least_change_taken_as_resolved": "0.95 eV"}}}, "warnings": ["Nothing tests how far the two crystals would react in time, or whether this interface could be grown. Other faces, endings or oxygen contents can give very different values."], "substrate": {"formula": "BaHI", "space_group": "P4/nmm", "lattice_lengths_A": [4.715, 4.715, 7.7], "face": "(001)", "cells_in_the_ending": 1, "outer_planes_before_relaxing": "I, Ba at 1.3 Å, H₂ at 2.6 Å", "on_the_relaxed_bare_face": "each element's outermost atom lies at a depth of 0.0 Å for I, 1.4 Å for Ba and 2.7 Å for H", "hse06_gap_eV": 3.49, "r2scan_rvv10_gap_without_spin_orbit_coupling_eV": 3.06, "spin_orbit_coupling_included": true, "bare_ionisation_energy_eV": 6.09, "bare_electron_affinity_eV": 2.6}, "film": {"formula": "ZrO2", "space_group": "P4_2/nmc", "lattice_lengths_A": [3.596, 3.596, 5.201], "face": "(001)", "cells_in_the_ending": 1, "outer_planes_before_relaxing": "O, Zr at 1.0 Å, O at 2.1 Å, O at 2.6 Å", "on_the_relaxed_bare_face": "each element's outermost atom lies at a depth of 0.0 Å for O and 1.0 Å for Zr", "note": "The lattice lengths are the unstrained crystal's, and the bare levels the strained film's.", "hse06_gap_eV": 5.69, "r2scan_rvv10_gap_without_spin_orbit_coupling_eV": 4.58, "spin_orbit_coupling_included": true, "bare_ionisation_energy_eV": 8.96, "bare_electron_affinity_eV": 3.27}, "fit": "9 cells of ZrO₂(001) on 5 of BaHI(001), with [010] along [120], in 111.1 Å² and 279 atoms; the film is strained by −2.3% and −2.3% in the plane and +1.1% along its normal", "values": {"valence_offset_eV": -2.83, "conduction_offset_eV": -0.63, "work_of_separation_J_per_m2": 0.2, "shortest_distance_across_A": 3.18, "interface_dipole_eV": 0.03, "alignment": "staggered (type II), with the lower conduction edge in ZrO₂ and the higher valence edge in BaHI"}, "standard_errors": {}, "definitions": {"valence_offset_eV": "The film's valence edge less the substrate's.", "conduction_offset_eV": "The film's conduction edge less the substrate's.", "work_of_separation_J_per_m2": "The energy to part the interface into two relaxed slabs, with the film still strained.", "shortest_distance_across_A": "The shortest distance between an atom of the substrate and one of the film.", "interface_dipole_eV": "How far joining raises the film's levels against the substrate's, from where a common vacuum level puts them."}, "search": ["the learned potential PET-MAD, with D3's dispersion, relaxed 32 placings, and has a work of separation of 0.28 J/m² for this one", "BaHI ends, before relaxing and in one cell of its face, in I, Ba at 1.3 Å, H₂ at 2.6 Å", "ZrO₂ ends, before relaxing and in one cell of its face, in O, Zr at 1.0 Å, O at 2.1 Å, O at 2.6 Å"], "other_endings": [], "bonding": "shortest distance across 3.18 Å (O–I, the film's atom first); contacts within 1.17 times their covalent radii and 0.7 Å of both atoms' shortest: none", "structure": {"cell_A": [[4.715, 9.429, 0.0], [-9.429, 4.715, 0.0], [0.0, 0.0, 56.0]], "symbols": "I Ba H H Ba I I Ba H H Ba I I Ba H H Ba I I Ba H H Ba I I Ba H H Ba I I Ba H H Ba I I Ba H H Ba I I Ba H H Ba I I Ba H H Ba I I Ba H H Ba I I Ba H H Ba I I Ba H H Ba I I Ba H H Ba I I Ba H H Ba I I Ba H H Ba I O Zr O O Zr O O Zr O O Zr O O Zr O O Zr O O Zr O O Zr O O Zr O O Zr O O Zr O O Zr O O Zr O O Zr O O Zr O O Zr O O Zr O O Zr O O Zr O O Zr O O Zr O O Zr O O Zr O O Zr O O Zr O O Zr O O Zr O O Zr O O Zr O O Zr O O Zr O O Zr O O Zr O O Zr O O Zr O O Zr O O Zr O O Zr O O Zr O O Zr O O Zr O O Zr O O Zr O O Zr O O Zr O O Zr O O Zr O O Zr O O Zr O O Zr O O Zr O O Zr O O Zr O O Zr O O Zr O O Zr O O Zr O O Zr O O Zr O O Zr O O Zr O O Zr O O Zr O", "substrate_atoms": 90, "positions_from_the_learned_potential_A": [[-2.36, 4.71, 7.32], [-4.71, 7.07, 8.73], [-4.71, 4.71, 10.03], [-2.36, 7.07, 10.03], [-2.36, 4.72, 11.36], [-4.71, 7.07, 12.63], [-2.36, 4.71, 15.07], [-4.71, 7.07, 16.36], [-4.71, 4.71, 17.7], [-2.36, 7.07, 17.7], [-2.36, 4.71, 19.03], [-4.71, 7.07, 20.33], [-2.36, 4.71, 22.77], [-4.72, 7.08, 24.13], [-4.72, 4.7, 25.37], [-2.37, 7.07, 25.37], [-2.35, 4.7, 26.74], [-4.74, 7.08, 27.84], [-2.36, 9.43, 7.32], [-4.71, 11.79, 8.73], [-4.71, 9.43, 10.03], [-2.36, 11.78, 10.03], [-2.36, 9.43, 11.36], [-4.71, 11.79, 12.63], [-2.36, 9.43, 15.07], [-4.71, 11.79, 16.36], [-4.71, 9.43, 17.7], [-2.36, 11.79, 17.7], [-2.36, 9.43, 19.03], [-4.71, 11.79, 20.33], [-2.36, 9.43, 22.77], [-4.71, 11.78, 24.1], [-4.72, 9.45, 25.38], [-2.38, 11.78, 25.37], [-2.37, 9.43, 26.75], [-4.67, 11.78, 28.03], [-7.07, 4.71, 7.32], [-0.0, 2.36, 8.73], [-4.71, 14.14, 10.03], [-7.08, 7.07, 10.03], [-7.08, 4.72, 11.36], [-0.0, 2.36, 12.63], [-7.07, 4.71, 15.07], [-0.0, 2.36, 16.36], [0.0, 0.0, 17.7], [-7.07, 7.07, 17.7], [-7.07, 4.71, 19.03], [-0.0, 2.36, 20.33], [-7.07, 4.71, 22.77], [-0.01, 2.36, 24.1], [-4.72, 14.13, 25.39], [-7.11, 7.07, 25.38], [-7.09, 4.7, 26.74], [-0.05, 2.34, 28.0], [2.36, 4.71, 7.32], [-0.0, 7.07, 8.73], [0.0, 4.71, 10.03], [2.35, 7.07, 10.03], [2.35, 4.72, 11.36], [-0.0, 7.07, 12.63], [2.36, 4.71, 15.07], [-0.0, 7.07, 16.36], [-0.0, 4.71, 17.7], [2.36, 7.07, 17.7], [2.36, 4.71, 19.03], [-0.0, 7.07, 20.33], [2.36, 4.71, 22.77], [0.0, 7.06, 24.14], [0.0, 4.68, 25.37], [2.39, 7.07, 25.39], [-7.07, 9.42, 26.78], [0.02, 7.04, 27.82], [2.36, 9.43, 7.32], [-4.71, 2.36, 8.73], [0.0, 9.43, 10.03], [-2.36, 2.35, 10.03], [2.35, 9.43, 11.36], [0.0, 11.79, 12.63], [2.36, 9.43, 15.07], [0.0, 11.79, 16.36], [-0.0, 9.43, 17.7], [-2.36, 2.36, 17.7], [2.36, 9.43, 19.03], [0.0, 11.79, 20.33], [2.36, 9.43, 22.77], [-0.0, 11.79, 24.11], [0.0, 9.43, 25.37], [-2.36, 2.35, 25.37], [2.37, 9.43, 26.75], [-4.72, 2.37, 27.91], [-0.87, 10.11, 48.68], [-0.07, 11.68, 47.69], [-1.64, 12.47, 46.72], [-0.86, 10.12, 46.03], [-2.44, 10.89, 45.02], [-1.64, 12.45, 43.99], [-0.86, 10.1, 43.41], [-0.08, 11.67, 42.37], [-1.65, 12.45, 41.31], [-0.86, 10.1, 40.81], [-2.43, 10.88, 39.74], [-1.64, 12.45, 38.68], [-0.86, 10.1, 38.18], [-0.08, 11.67, 37.11], [-1.64, 12.46, 36.06], [-0.85, 10.11, 35.49], [-2.42, 10.89, 34.47], [-1.67, 12.47, 33.43], [-0.87, 10.13, 32.74], [-0.11, 11.7, 31.75], [-1.69, 12.51, 30.77], [-4.01, 3.83, 48.68], [-3.22, 5.4, 47.69], [-4.79, 6.19, 46.72], [-4.0, 3.83, 46.03], [-5.58, 4.6, 45.02], [-4.79, 6.17, 43.99], [-4.0, 3.81, 43.41], [-3.22, 5.38, 42.37], [-4.79, 6.17, 41.31], [-4.0, 3.81, 40.81], [-5.58, 4.59, 39.74], [-4.79, 6.17, 38.68], [-4.0, 3.81, 38.18], [-3.22, 5.38, 37.11], [-4.78, 6.18, 36.07], [-4.0, 3.81, 35.49], [-5.58, 4.59, 34.48], [-4.82, 6.18, 33.48], [-3.99, 3.79, 32.74], [-2.99, 5.27, 31.81], [-4.59, 6.03, 30.82], [-2.44, 6.97, 48.68], [-1.65, 8.54, 47.69], [-3.21, 9.33, 46.72], [-2.43, 6.97, 46.03], [-4.01, 7.74, 45.02], [-3.22, 9.31, 43.99], [-2.43, 6.95, 43.41], [-1.65, 8.52, 42.37], [-3.22, 9.31, 41.31], [-2.43, 6.95, 40.81], [-4.0, 7.74, 39.74], [-3.22, 9.31, 38.68], [-2.43, 6.95, 38.18], [-1.65, 8.52, 37.11], [-3.21, 9.32, 36.06], [-2.43, 6.96, 35.5], [-4.0, 7.74, 34.48], [-3.18, 9.31, 33.47], [-2.45, 6.96, 32.76], [-1.85, 8.63, 31.82], [-3.39, 9.38, 30.76], [2.28, 8.54, 48.68], [3.07, 10.11, 47.69], [1.5, 10.9, 46.72], [2.28, 8.54, 46.03], [0.7, 9.31, 45.02], [1.5, 10.88, 43.99], [2.29, 8.52, 43.41], [3.07, 10.1, 42.37], [1.5, 10.88, 41.31], [2.28, 8.53, 40.81], [0.71, 9.31, 39.74], [1.5, 10.88, 38.68], [2.28, 8.52, 38.18], [3.07, 10.1, 37.11], [1.5, 10.89, 36.06], [2.29, 8.53, 35.48], [0.72, 9.32, 34.47], [1.54, 10.87, 33.44], [2.27, 8.51, 32.74], [3.04, 10.12, 31.81], [1.49, 10.88, 30.78], [-0.87, 2.26, 48.68], [-0.07, 3.83, 47.69], [-1.64, 4.62, 46.72], [-0.86, 2.26, 46.03], [-2.44, 3.03, 45.02], [-1.64, 4.6, 43.99], [-0.86, 2.24, 43.41], [-0.08, 3.81, 42.37], [-1.65, 4.6, 41.31], [-0.86, 2.24, 40.81], [-2.43, 3.02, 39.74], [-1.64, 4.59, 38.68], [-0.86, 2.24, 38.18], [-0.08, 3.81, 37.11], [-1.64, 4.6, 36.06], [-0.85, 2.24, 35.48], [-2.44, 3.02, 34.48], [-1.69, 4.62, 33.47], [-0.81, 2.26, 32.72], [0.16, 3.72, 31.74], [-1.44, 4.54, 30.76], [0.71, 5.4, 48.68], [1.5, 6.97, 47.69], [-0.07, 7.76, 46.72], [0.71, 5.4, 46.03], [-0.87, 6.17, 45.02], [-0.07, 7.74, 43.99], [0.71, 5.38, 43.41], [1.5, 6.95, 42.37], [-0.07, 7.74, 41.31], [0.71, 5.38, 40.81], [-0.86, 6.17, 39.74], [-0.07, 7.74, 38.68], [0.71, 5.38, 38.18], [1.5, 6.95, 37.11], [-0.07, 7.75, 36.07], [0.72, 5.39, 35.5], [-0.86, 6.17, 34.49], [-0.07, 7.74, 33.47], [0.67, 5.38, 32.75], [1.29, 7.04, 31.8], [-0.27, 7.85, 30.83], [-4.01, 11.69, 48.68], [-3.22, 13.25, 47.69], [4.64, 9.33, 46.72], [-4.0, 11.69, 46.03], [3.85, 7.74, 45.02], [4.64, 9.31, 43.99], [-4.0, 11.67, 43.41], [-3.22, 13.24, 42.37], [4.64, 9.31, 41.31], [-4.0, 11.67, 40.81], [3.85, 7.74, 39.74], [4.64, 9.31, 38.68], [-4.0, 11.67, 38.18], [-3.22, 13.24, 37.11], [4.64, 9.32, 36.06], [-4.0, 11.68, 35.48], [3.85, 7.73, 34.46], [4.63, 9.32, 33.45], [-4.06, 11.67, 32.71], [-3.27, 13.27, 31.79], [4.61, 9.34, 30.78], [-7.15, 5.4, 48.68], [-6.36, 6.97, 47.69], [1.5, 3.04, 46.72], [-7.14, 5.4, 46.03], [0.7, 1.46, 45.02], [1.5, 3.02, 43.99], [-7.14, 5.38, 43.41], [-6.36, 6.95, 42.37], [1.5, 3.02, 41.31], [-7.15, 5.38, 40.81], [0.71, 1.45, 39.74], [1.5, 3.02, 38.68], [-7.14, 5.38, 38.18], [-6.36, 6.95, 37.11], [1.5, 3.03, 36.06], [-7.14, 5.39, 35.49], [0.72, 1.46, 34.46], [1.49, 3.05, 33.44], [-7.15, 5.4, 32.74], [-6.13, 6.86, 31.8], [-7.66, 7.72, 30.77], [-5.58, 8.54, 48.68], [-4.79, 10.11, 47.69], [3.07, 6.19, 46.72], [-5.57, 8.54, 46.03], [2.28, 4.6, 45.02], [3.07, 6.17, 43.99], [-5.57, 8.52, 43.41], [-4.79, 10.1, 42.37], [3.07, 6.17, 41.31], [-5.57, 8.53, 40.81], [2.28, 4.59, 39.74], [3.07, 6.17, 38.68], [-5.57, 8.52, 38.18], [-4.79, 10.1, 37.11], [3.07, 6.18, 36.06], [-5.57, 8.53, 35.49], [2.28, 4.6, 34.48], [3.07, 6.15, 33.44], [-5.53, 8.53, 32.74], [-5.0, 10.18, 31.74], [2.82, 6.18, 30.76]], "relaxed_positions_A": [[-2.36, 4.71, 7.32], [-4.71, 7.07, 8.73], [-4.71, 4.71, 10.03], [-2.36, 7.07, 10.03], [-2.36, 4.72, 11.36], [-4.71, 7.07, 12.63], [-2.36, 4.71, 15.07], [-4.71, 7.07, 16.36], [-4.71, 4.71, 17.7], [-2.36, 7.07, 17.7], [-2.36, 4.71, 19.03], [-4.71, 7.07, 20.33], [-2.36, 4.71, 22.77], [-4.72, 7.08, 24.08], [-4.73, 4.71, 25.35], [-2.36, 7.07, 25.34], [-2.36, 4.7, 26.65], [-4.73, 7.12, 27.87], [-2.36, 9.43, 7.32], [-4.71, 11.79, 8.73], [-4.71, 9.43, 10.03], [-2.36, 11.78, 10.03], [-2.36, 9.43, 11.36], [-4.71, 11.79, 12.63], [-2.36, 9.43, 15.07], [-4.71, 11.79, 16.36], [-4.71, 9.43, 17.7], [-2.36, 11.79, 17.7], [-2.36, 9.43, 19.03], [-4.71, 11.79, 20.33], [-2.36, 9.43, 22.77], [-4.71, 11.79, 24.02], [-4.72, 9.47, 25.35], [-2.37, 11.8, 25.35], [-2.37, 9.45, 26.65], [-4.65, 11.78, 28.11], [-7.07, 4.71, 7.32], [-0.0, 2.36, 8.73], [-4.71, 14.14, 10.03], [-7.08, 7.07, 10.03], [-7.08, 4.72, 11.36], [0.0, 2.36, 12.63], [-7.07, 4.71, 15.07], [0.0, 2.36, 16.36], [0.0, 0.0, 17.7], [-7.07, 7.07, 17.7], [-7.07, 4.71, 19.03], [0.0, 2.36, 20.33], [-7.07, 4.71, 22.77], [-0.01, 2.35, 24.03], [-4.72, 14.14, 25.37], [-7.12, 7.07, 25.37], [-7.09, 4.71, 26.67], [-0.08, 2.34, 28.07], [2.36, 4.71, 7.32], [-0.0, 7.07, 8.73], [0.0, 4.71, 10.03], [2.35, 7.07, 10.03], [2.35, 4.72, 11.36], [0.0, 7.07, 12.63], [2.36, 4.71, 15.07], [0.0, 7.07, 16.36], [0.0, 4.71, 17.7], [2.36, 7.07, 17.7], [2.36, 4.71, 19.03], [0.0, 7.07, 20.33], [2.36, 4.71, 22.77], [0.01, 7.07, 24.08], [0.0, 4.67, 25.35], [2.41, 7.07, 25.36], [-7.07, 9.43, 26.68], [0.01, 7.03, 27.84], [2.36, 9.43, 7.32], [-4.71, 2.36, 8.73], [0.0, 9.43, 10.03], [-2.36, 2.35, 10.03], [2.35, 9.43, 11.36], [0.0, 11.79, 12.63], [2.36, 9.43, 15.07], [0.0, 11.79, 16.36], [0.0, 9.43, 17.7], [-2.36, 2.36, 17.7], [2.36, 9.43, 19.03], [0.0, 11.79, 20.33], [2.36, 9.43, 22.77], [-0.0, 11.79, 24.05], [0.01, 9.44, 25.35], [-2.35, 2.35, 25.35], [2.37, 9.43, 26.67], [-4.72, 2.37, 27.95], [-0.87, 10.12, 48.72], [-0.07, 11.69, 47.74], [-1.64, 12.48, 46.76], [-0.86, 10.12, 46.07], [-2.44, 10.89, 45.06], [-1.64, 12.46, 44.03], [-0.86, 10.1, 43.45], [-0.07, 11.67, 42.42], [-1.64, 12.46, 41.35], [-0.86, 10.1, 40.85], [-2.43, 10.89, 39.79], [-1.64, 12.46, 38.72], [-0.86, 10.1, 38.22], [-0.07, 11.67, 37.16], [-1.65, 12.46, 36.11], [-0.85, 10.11, 35.54], [-2.42, 10.9, 34.51], [-1.7, 12.48, 33.49], [-0.85, 10.14, 32.79], [-0.11, 11.69, 31.76], [-1.7, 12.5, 30.84], [-4.01, 3.83, 48.72], [-3.22, 5.4, 47.74], [-4.79, 6.19, 46.76], [-4.0, 3.83, 46.07], [-5.58, 4.6, 45.06], [-4.79, 6.17, 44.03], [-4.0, 3.81, 43.45], [-3.22, 5.39, 42.42], [-4.79, 6.17, 41.35], [-4.0, 3.82, 40.85], [-5.57, 4.6, 39.79], [-4.79, 6.17, 38.72], [-4.0, 3.81, 38.22], [-3.22, 5.39, 37.16], [-4.79, 6.17, 36.12], [-4.01, 3.81, 35.54], [-5.59, 4.59, 34.51], [-4.8, 6.17, 33.53], [-4.0, 3.77, 32.79], [-3.02, 5.28, 31.85], [-4.63, 6.01, 30.89], [-2.44, 6.98, 48.72], [-1.65, 8.55, 47.74], [-3.21, 9.34, 46.76], [-2.43, 6.98, 46.07], [-4.01, 7.75, 45.06], [-3.22, 9.32, 44.03], [-2.43, 6.96, 43.45], [-1.65, 8.53, 42.42], [-3.22, 9.32, 41.35], [-2.43, 6.96, 40.85], [-4.0, 7.74, 39.79], [-3.22, 9.32, 38.72], [-2.43, 6.96, 38.22], [-1.65, 8.53, 37.16], [-3.22, 9.32, 36.12], [-2.43, 6.96, 35.55], [-4.0, 7.75, 34.52], [-3.15, 9.3, 33.53], [-2.44, 6.96, 32.81], [-1.82, 8.62, 31.86], [-3.37, 9.36, 30.83], [2.28, 8.55, 48.72], [3.07, 10.12, 47.74], [1.5, 10.91, 46.76], [2.29, 8.55, 46.07], [0.7, 9.32, 45.06], [1.5, 10.89, 44.03], [2.29, 8.53, 43.45], [3.07, 10.1, 42.42], [1.5, 10.89, 41.35], [2.28, 8.53, 40.85], [0.71, 9.31, 39.79], [1.5, 10.89, 38.72], [2.29, 8.53, 38.22], [3.07, 10.1, 37.16], [1.5, 10.89, 36.11], [2.28, 8.53, 35.54], [0.72, 9.32, 34.51], [1.57, 10.86, 33.5], [2.28, 8.51, 32.8], [3.05, 10.12, 31.85], [1.5, 10.87, 30.85], [-0.87, 2.26, 48.72], [-0.07, 3.83, 47.74], [-1.64, 4.62, 46.76], [-0.86, 2.26, 46.07], [-2.44, 3.03, 45.06], [-1.64, 4.6, 44.03], [-0.86, 2.24, 43.45], [-0.07, 3.82, 42.42], [-1.64, 4.6, 41.35], [-0.86, 2.24, 40.85], [-2.43, 3.03, 39.79], [-1.64, 4.6, 38.72], [-0.86, 2.24, 38.22], [-0.07, 3.82, 37.16], [-1.65, 4.6, 36.12], [-0.85, 2.25, 35.53], [-2.44, 3.02, 34.52], [-1.72, 4.62, 33.53], [-0.8, 2.27, 32.77], [0.15, 3.73, 31.76], [-1.47, 4.56, 30.83], [0.71, 5.41, 48.72], [1.5, 6.97, 47.74], [-0.07, 7.76, 46.76], [0.71, 5.41, 46.07], [-0.87, 6.18, 45.06], [-0.07, 7.74, 44.03], [0.72, 5.39, 43.45], [1.5, 6.96, 42.42], [-0.07, 7.74, 41.35], [0.71, 5.39, 40.85], [-0.86, 6.17, 39.79], [-0.07, 7.74, 38.72], [0.71, 5.39, 38.22], [1.5, 6.96, 37.16], [-0.07, 7.75, 36.12], [0.71, 5.39, 35.55], [-0.87, 6.17, 34.52], [-0.07, 7.74, 33.53], [0.65, 5.37, 32.8], [1.31, 7.03, 31.85], [-0.23, 7.87, 30.9], [-4.01, 11.69, 48.72], [-3.22, 13.26, 47.74], [4.64, 9.34, 46.76], [-4.0, 11.69, 46.07], [3.85, 7.75, 45.06], [4.64, 9.32, 44.03], [-4.0, 11.67, 43.45], [-3.22, 13.24, 42.42], [4.64, 9.32, 41.35], [-4.0, 11.67, 40.85], [3.86, 7.74, 39.79], [4.64, 9.32, 38.72], [-4.0, 11.67, 38.22], [-3.22, 13.24, 37.16], [4.64, 9.31, 36.12], [-4.01, 11.67, 35.53], [3.84, 7.73, 34.49], [4.64, 9.32, 33.51], [-4.07, 11.66, 32.76], [-3.26, 13.26, 31.84], [4.62, 9.35, 30.86], [-7.15, 5.41, 48.72], [-6.36, 6.97, 47.74], [1.5, 3.05, 46.76], [-7.14, 5.41, 46.07], [0.7, 1.46, 45.06], [1.5, 3.03, 44.03], [-7.14, 5.39, 43.45], [-6.36, 6.96, 42.42], [1.5, 3.03, 41.35], [-7.14, 5.39, 40.85], [0.71, 1.46, 39.79], [1.5, 3.03, 38.72], [-7.14, 5.39, 38.22], [-6.36, 6.96, 37.16], [1.5, 3.03, 36.11], [-7.15, 5.39, 35.54], [0.72, 1.47, 34.5], [1.52, 3.05, 33.49], [-7.14, 5.4, 32.8], [-6.15, 6.87, 31.85], [-7.65, 7.74, 30.84], [-5.58, 8.55, 48.72], [-4.79, 10.12, 47.74], [3.07, 6.19, 46.76], [-5.57, 8.55, 46.07], [2.28, 4.6, 45.06], [3.07, 6.17, 44.03], [-5.57, 8.53, 43.45], [-4.79, 10.1, 42.42], [3.07, 6.17, 41.35], [-5.57, 8.53, 40.85], [2.28, 4.6, 39.79], [3.07, 6.17, 38.72], [-5.57, 8.53, 38.22], [-4.79, 10.1, 37.16], [3.07, 6.18, 36.11], [-5.57, 8.53, 35.54], [2.28, 4.6, 34.52], [3.05, 6.15, 33.48], [-5.51, 8.53, 32.8], [-4.99, 10.18, 31.76], [2.81, 6.15, 30.83]], "largest_force_eV_per_A": 0.052}, "notes_on_the_results": {"warnings": ["In the slab of ZrO₂, the elements' potentials have shifted from the bulk's by amounts that differ by 0.34 eV, and their mean places its edges."]}, "run_times": ["structure search with the learned potential PET-MAD and D3 (279 atoms): 511 s on 16 vCPUs (AMD EPYC).", "r²SCAN+rVV10 potentials and edges of a bulk crystal in our DFT code, 2 runs (6 atoms): 4 to 5 s each on 16 vCPUs (AMD EPYC, Intel Xeon).", "HSE06 band edges of a bulk crystal in our DFT code, 2 runs (6 atoms): 6 to 8 s each on 16 vCPUs (AMD EPYC).", "r²SCAN+rVV10 relaxation of a slab in our DFT code, 3 runs (90 to 279 atoms): 171 to 1,350 s each on 16 vCPUs (AMD EPYC, Intel Xeon).", "r²SCAN+rVV10 single point of a slab in our DFT code, 3 runs (90 to 279 atoms): 48 to 303 s each on 16 vCPUs (Intel Xeon)."]}